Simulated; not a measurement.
{"material": "P-4m2 InGaAs₂(100) [zincblende (110)] on F-43m TiCoSb(110)", "family": "junctions of semiconductors and insulators", "design": {"substrate": "TiCoSb", "film": "InGaAs2", "fit": 1}, "method": "One abrupt interface between two stoichiometric slabs in vacuum, at 0 K, with the film strained to the substrate. Indices are on the axes of each space group's standard setting. Each crystal was relaxed beforehand in r²SCAN+rVV10 in VASP. The learned potential PET-MAD ranked its faces and endings, and with D3 chose the arrangement, and but for magnetic metals and some other magnets set the film's thinning and inner displacements and each slab's far face, which DFT holds as they are. r²SCAN+rVV10 in our DFT code (PAW, 480 eV, dipole correction) relaxed up to 6 Å on each side of the interface, and the same atoms of each slab alone, for up to three pairs of endings. The values are those of the pair with the highest work of separation less the cost of its two cuts, which is the potential's less what the bare slabs gain in DFT. Band edges are those of the unstrained bulk crystals in HSE06, plus any spin–orbit shift from r²SCAN in VASP, lined up by the atoms' potentials in each slab's middle, and followed to the interface along any field there.", "check_against_measurements": {"summary": "The valence offsets were compared with published measurements on 103 pairs, whatever face was measured, and the conduction offsets on 40, many of them derived from measured gaps. They were 0.91 and 0.93 eV off (root mean square). Half of the valence offsets were within 0.38 eV, but 19 missed by over 1 eV, and the worst by 3.9 eV. Sorted afterwards, those with a face that is said to be made neutral by a partly filled plane, or with a warning of a field, did no better than predicting no change, and those with a gap of over 6 eV were about 1.2 eV off. The work and the dipole are unchecked. About a fifth of the library was added after this comparison: most of its magnets, ordered alloys and semimetals, every crystal of over 24 atoms, and those with Pr, Nd or a noble gas.", "properties": {"valence offset": {"bar": "missed, with a mean error in a change of 0.92 eV, against a bar of 0.35 and 1.76 for predicting no change", "least_change_taken_as_resolved": "0.95 eV"}, "conduction offset": {"bar": "missed, with a mean error in a change of 0.70 eV, against a bar of 0.35 and 1.42 for predicting no change", "least_change_taken_as_resolved": "0.95 eV"}}}, "known_limit": "Our DFT code often warns that a k-mesh, which is shifted off Γ, lacks the crystal's symmetry. For 107 bulk crystals with that warning, the HSE06 gaps were within 0.1 eV of VASP's. Its effect on the slabs is untested.", "warnings": ["Under this face, InGaAs₂'s ordered cell has planes with unlike shares of In and Ga, where a random alloy's are alike. So its bare levels and the values belong to this ordering and ending, and needn't be the alloy's.", "InGaAs₂ is a small ordered cell, which stands for a crystal whose mixed atoms are usually disordered. Its gap and band edges may differ from a random one's by a few tenths of an eV.", "Nothing tests how far the two crystals would react in time, or whether this interface could be grown. Other faces, endings or oxygen contents can give very different values."], "caution": "Some of these results are doubtful; see the notes after them.", "substrate": {"formula": "TiCoSb", "space_group": "F-43m", "lattice_lengths_A": [5.84, 5.84, 5.84], "face": "(110)", "cells_in_the_ending": 1, "outer_planes_before_relaxing": "TiCoSb, TiCoSb at 2.1 Å", "on_the_relaxed_bare_face": "each element's outermost atom lies at a depth of 0.0 Å for Sb, 0.4 Å for Ti and 0.4 Å for Co", "hse06_gap_eV": 1.4, "r2scan_rvv10_gap_without_spin_orbit_coupling_eV": 1.21, "spin_orbit_coupling_included": true, "bare_ionisation_energy_eV": 4.84, "bare_electron_affinity_eV": 3.44}, "film": {"formula": "InGaAs2", "space_group": "P-4m2", "lattice_lengths_A": [4.129, 4.129, 5.929], "face": "(100)", "cells_in_the_ending": 1, "outer_planes_before_relaxing": "GaAs, InAs at 2.1 Å", "on_the_relaxed_bare_face": "each element's outermost atom lies at a depth of 0.0 Å for As, 0.8 Å for Ga and 2.3 Å for In", "note": "The lattice lengths are the unstrained crystal's, and the bare levels the strained film's.", "hse06_gap_eV": 0.56, "r2scan_rvv10_gap_without_spin_orbit_coupling_eV": 0.33, "spin_orbit_coupling_included": true, "bare_ionisation_energy_eV": 5.17, "bare_electron_affinity_eV": 4.62}, "fit": "1 cell of InGaAs₂(100) on 1 of TiCoSb(110), with [010] along [1-10], in 24.1 Å² and 57 atoms; the film is strained by +0.0% and −1.5% in the plane and +0.8% along its normal", "values": {"valence_offset_eV": -0.15, "conduction_offset_eV": -0.99, "work_of_separation_J_per_m2": 2.37, "shortest_distance_across_A": 2.32, "interface_dipole_eV": 0.19, "alignment": "between types I and II, as the two valence edges are nearly level"}, "standard_errors": {"valence_offset_eV": 0.2, "conduction_offset_eV": 0.2, "interface_dipole_eV": 0.2}, "definitions": {"valence_offset_eV": "The film's valence edge less the substrate's.", "conduction_offset_eV": "The film's conduction edge less the substrate's.", "work_of_separation_J_per_m2": "The energy to part the interface into two relaxed slabs, with the film still strained.", "shortest_distance_across_A": "The shortest distance between an atom of the substrate and one of the film.", "interface_dipole_eV": "How far joining raises the film's levels against the substrate's, from where a common vacuum level puts them.", "standard_errors": "Rough allowances for tied endings, a field in a slab, charge in r²SCAN's bands or a semimetal's gap on the k-mesh. They aren't statistical, and leave out the method's own error."}, "search": ["the learned potential PET-MAD, with D3's dispersion, relaxed 32 placings of 2 pairs of endings, and has a work of separation of 2.46 J/m² for this one", "TiCoSb ends, before relaxing and in one cell of its face, in TiCoSb, TiCoSb at 2.1 Å", "InGaAs₂ ends, before relaxing and in one cell of its face, in GaAs, InAs at 2.1 Å", "InGaAs₂'s indices are on its ordered cell's axes, and its (100) is the (110) face of its parent zincblende"], "other_endings": ["in the same DFT with InGaAs₂ ending in InAs, GaAs at 2.1 Å, which ranks 0.15 J/m² behind: valence offset −0.16 eV, conduction offset −1.00 eV, dipole −0.08 eV and work of separation 2.22 J/m², with a bare ionisation energy of 4.92 eV for InGaAs₂ and As–Co nearest across (its joined cell's furthest atom, of As, moved 0.27 Å; less sure, for charge in r²SCAN's own bands and states deep in a bare slab's gap)"], "bonding": "shortest distance across 2.32 Å (As–Co, the film's atom first); contacts within 1.17 times their covalent radii and 0.7 Å of both atoms' shortest: As–Co 4.1 per nm² at 2.32 Å, Ga–Ti 4.1 per nm² at 2.64 Å, Ga–Sb 4.1 per nm² at 2.72 Å, As–Ti 8.3 per nm² at 2.82 Å", "structure": {"cell_A": [[4.129, 0.0, 0.0], [0.0, 5.84, 0.0], [0.0, 0.0, 60.48]], "symbols": "Ti Co Sb Ti Co Sb Ti Co Sb Ti Co Sb Ti Co Sb Ti Co Sb Ti Co Sb Ti Co Sb Ti Co Sb Ti Co Sb Ti Co Sb In As Ga As In As Ga As In As Ga As In As Ga As In As Ga As In As Ga As", "substrate_atoms": 33, "positions_from_the_learned_potential_A": [[4.13, 5.75, 7.6], [2.06, 4.3, 7.63], [4.13, 2.81, 7.29], [2.07, 2.92, 9.45], [4.13, 1.41, 9.52], [2.06, 5.84, 9.56], [0.0, 5.83, 11.59], [2.06, 4.37, 11.6], [4.13, 2.91, 11.55], [2.06, 2.92, 13.63], [0.0, 1.46, 13.63], [2.06, 0.0, 13.63], [0.0, 0.0, 15.69], [2.06, 4.38, 15.69], [0.0, 2.92, 15.69], [2.06, 2.92, 17.76], [0.0, 1.46, 17.76], [2.06, 0.0, 17.76], [0.0, 0.0, 19.82], [2.06, 4.38, 19.82], [0.0, 2.92, 19.82], [2.06, 2.92, 21.89], [0.0, 1.46, 21.89], [2.06, 0.0, 21.89], [0.0, 5.83, 23.93], [2.06, 4.37, 23.92], [4.13, 2.91, 23.95], [2.06, 2.91, 26.01], [4.13, 1.44, 26.01], [2.06, 0.01, 25.95], [0.0, 5.78, 27.99], [2.06, 4.41, 27.96], [4.13, 2.91, 28.09], [2.06, 3.72, 52.56], [4.12, 2.31, 53.19], [4.13, 1.23, 50.97], [2.06, 5.71, 50.91], [2.06, 4.12, 48.81], [4.12, 2.53, 48.84], [4.12, 1.22, 46.75], [2.06, 5.71, 46.75], [2.06, 4.14, 44.67], [4.12, 2.56, 44.67], [4.12, 1.22, 42.59], [2.06, 5.71, 42.59], [2.06, 4.14, 40.51], [4.12, 2.56, 40.51], [4.12, 1.22, 38.43], [2.06, 5.71, 38.43], [2.06, 4.14, 36.35], [4.12, 2.56, 36.35], [4.12, 1.2, 34.32], [2.06, 5.69, 34.24], [2.06, 4.17, 32.11], [4.12, 2.59, 32.27], [4.12, 1.31, 30.26], [2.06, 5.64, 29.93]], "relaxed_positions_A": [[4.13, 5.75, 7.6], [2.06, 4.3, 7.63], [4.13, 2.81, 7.29], [2.07, 2.92, 9.45], [4.13, 1.41, 9.52], [2.06, 5.84, 9.56], [0.0, 5.83, 11.59], [2.06, 4.37, 11.6], [4.13, 2.91, 11.55], [2.06, 2.92, 13.63], [0.0, 1.46, 13.63], [2.06, 0.0, 13.63], [0.0, 0.0, 15.69], [2.06, 4.38, 15.69], [0.0, 2.92, 15.69], [2.06, 2.92, 17.76], [0.0, 1.46, 17.76], [2.06, 0.0, 17.76], [0.0, 0.0, 19.82], [2.06, 4.38, 19.82], [0.0, 2.92, 19.82], [2.06, 2.92, 21.89], [0.0, 1.46, 21.89], [2.06, 0.0, 21.89], [-0.0, 5.83, 23.94], [2.06, 4.38, 23.94], [4.13, 2.91, 23.96], [2.06, 2.92, 26.04], [4.13, 1.45, 26.03], [2.06, 0.01, 25.97], [-0.0, 5.8, 28.05], [2.06, 4.42, 27.98], [4.13, 2.92, 28.1], [2.06, 3.72, 52.61], [4.12, 2.32, 53.25], [4.13, 1.23, 51.03], [2.07, 5.71, 50.97], [2.06, 4.13, 48.87], [4.13, 2.54, 48.9], [4.13, 1.23, 46.81], [2.06, 5.71, 46.81], [2.06, 4.15, 44.73], [4.13, 2.57, 44.73], [4.13, 1.23, 42.65], [2.06, 5.71, 42.65], [2.06, 4.15, 40.57], [4.13, 2.57, 40.57], [4.13, 1.23, 38.49], [2.06, 5.71, 38.49], [2.06, 4.15, 36.41], [4.13, 2.57, 36.41], [4.13, 1.2, 34.37], [2.06, 5.7, 34.3], [2.06, 4.2, 32.14], [4.13, 2.61, 32.34], [4.13, 1.34, 30.31], [2.06, 5.64, 29.96]], "largest_force_eV_per_A": 0.014}, "notes_on_the_results": {"warnings": ["Alone, the slab of TiCoSb has states deep in its gap, as a face that isn't fully reconstructed does. Its bare levels, the dipole and the work may therefore be far from a real surface's, and so may the line-up where the crystals hardly bond.", "In r²SCAN's narrower gaps the two crystals' bands overlap, so charge that passes between them may make the offsets too small."]}, "run_times": ["structure search with the learned potential PET-MAD and D3 (57 atoms): 130 s on 16 vCPUs (AMD EPYC).", "r²SCAN+rVV10 potentials and edges of a bulk crystal in our DFT code, 2 runs (3 to 4 atoms): 6 to 10 s each on 16 vCPUs (AMD EPYC, Intel Xeon).", "HSE06 band edges of a bulk crystal in our DFT code, 2 runs (3 to 4 atoms): 7 to 9 s each on 16 vCPUs (AMD EPYC).", "r²SCAN+rVV10 relaxation of a slab in our DFT code, 5 runs (24 to 57 atoms): 32 to 367 s each on 16 vCPUs (AMD EPYC, Intel Xeon).", "r²SCAN+rVV10 single point of a slab in our DFT code, 5 runs (24 to 57 atoms): 34 to 159 s each on 16 vCPUs (AMD EPYC, Intel Xeon)."]}